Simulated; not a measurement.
{"formula": "Cs6TlAs3", "space_group": "P2_1/m", "property": "Bader charges", "method": {"name": "r²SCAN+rVV10, with Bader's analysis of the density", "program": "our DFT code", "known_error": "In our tests on over 100 crystals, our DFT code's and VASP's mean charges of an element differed by 0.01 e in the median, and by about 0.3 e at most, in perchlorates, where our DFT code's match a calculation with all the electrons."}, "notes": ["Sites are numbered by element in the order of the structure's list, and are given only where an element's atoms differ by 0.05 e or more.", "A Bader charge is not an oxidation state: in a salt it's usually smaller, and in an alloy it also counts how the atoms share the space.", "Our own script averages the atoms' charges, and gives any maximum of the density on a bond between two like atoms of a non-metal or metalloid to those atoms.", "The values leave out spin–orbit coupling.", "The remaining notes are on the crystal's structure and ground state.", "Without spin–orbit coupling, a narrow gap in r²SCAN+rVV10 of a compound of Sb, Te, Hg or Tl can be too wide as well as too narrow."], "values": {"mean_charges_e": {"Cs": 0.67, "Tl": 0.09, "As": -1.37}, "charges_of_unlike_sites_e": {"As1": -1.34, "As2": -1.4, "As3": -1.37}, "mean_basin_volumes_Å3": {"Cs": 37.9, "Tl": 31.4, "As": 45.1}}, "structure": {"cell": {"a": 10.456, "b": 6.303, "c": 12.211, "beta": 101.53}, "sites": [["Cs", "2e", 0.0375, 0.25, 0.0751], ["Cs", "2e", 0.0558, 0.25, 0.454], ["Cs", "2e", 0.3718, 0.25, 0.9851], ["Cs", "2e", 0.3816, 0.25, 0.3261], ["Cs", "2e", 0.4089, 0.25, 0.6378], ["Cs", "2e", 0.7415, 0.25, 0.2161], ["Tl", "2e", 0.829, 0.25, 0.7223], ["As", "2e", 0.0868, 0.25, 0.7722], ["As", "2e", 0.6849, 0.25, 0.883], ["As", "2e", 0.7088, 0.25, 0.5075]], "relaxed_in": "r²SCAN+rVV10", "starting_structure": "a guess, made by putting other elements into another crystal's structure, and relaxing or resizing it with learned potentials"}, "ground_state": {"method": "r²SCAN+rVV10", "program": "our DFT code", "energy_above_hull_meV_per_atom": 0, "magnetic_order": "none"}, "run_times": {"this_property": ["Our DFT code, r²SCAN+rVV10 single point with Bader charges (20 atoms, 48 k-points): 37 s on 16 vCPUs (Intel Xeon)."]}}